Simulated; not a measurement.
{"material": "amorphous Ge₃₇Se₆₃", "family": "chalcogenide glasses", "design": {"Ge": 37, "As": 0, "Sb": 0, "Si": 0, "Ga": 0, "chalcogens": {"Se": 100}}, "nominal_atomic_percent": {"Ge": 37, "Se": 63.0}, "method": "One small cell of this glass, which a learned potential quenched from the melt. r²SCAN-D3 in the DFT code relaxed the atoms without spin, in a cell whose volume the potential had set, and HSE06 was run on the result. A gap lies between a cell's highest filled and lowest empty levels at Γ. The gap without tail states leaves about four orbitals per hundred atoms out of each band. The formation energy is from the elements' crystals, with no correction. The quench is many orders of magnitude faster than any real melt's, and the glass has no hydrogen or pores, so a deposited film may be denser or lighter. This composition may crystallise or unmix when it is really melted. In tests r²SCAN-D3 lowered the potential's resting cells by 20 to 75 meV/atom, so the potential's structures are approximate.", "check_against_measurements": "None of these values has been checked against measurements.", "atoms_in_the_cell": {"Ge": 30, "Se": 51}, "shows_crystalline_order": false, "formation_energy_ev_per_atom": -0.189, "r2scan_gap_ev": 1.076, "r2scan_gap_without_tail_states_ev": 1.707, "hse06_gap_ev": 1.56, "hse06_gap_without_tail_states_ev": 2.22, "relaxation": {"converged": true, "steps": 19, "energy_change_ev": -2.293, "largest_force_left_ev_per_angstrom": 0.039}, "structure_from_the_learned_potential": {"cubic_cell_side_angstrom": 13.484, "positions_angstrom": {"Ge": [[12.127, 10.552, 10.974], [10.035, 2.652, 11.45], [0.67, 6.054, 7.511], [4.333, 12.824, 5.432], [6.919, 12.647, 5.445], [6.3, 13.127, 1.012], [3.326, 4.049, 9.247], [9.038, 5.423, 10.158], [10.159, 10.906, 8.306], [1.725, 6.217, 13.484], [11.928, 0.07, 11.851], [3.192, 4.73, 2.475], [11.123, 1.716, 4.073], [9.418, 1.771, 0.808], [3.534, 7.002, 5.495], [5.444, 7.698, 2.936], [8.681, 6.352, 13.176], [7.217, 8.552, 9.982], [11.333, 4.65, 5.098], [3.325, 1.103, 2.364], [2.159, 3.009, 12.816], [8.926, 6.411, 3.131], [11.271, 9.545, 2.872], [5.497, 1.363, 7.946], [3.898, 7.601, 8.742], [5.173, 11.238, 8.353], [9.553, 8.818, 0.105], [6.072, 10.1, 0.373], [11.771, 7.645, 9.642], [11.759, 11.878, 5.355]], "Se": [[9.009, 1.059, 3.256], [5.665, 1.56, 2.271], [3.726, 1.454, 6.376], [0.134, 9.751, 3.315], [2.268, 2.342, 10.506], [1.867, 8.189, 7.592], [7.563, 1.082, 6.841], [5.143, 5.393, 3.737], [7.029, 6.197, 11.294], [3.92, 4.479, 0.152], [5.456, 7.043, 7.114], [11.642, 8.424, 11.98], [10.573, 5.153, 12.047], [7.804, 9.937, 12.124], [12.769, 6.493, 5.613], [12.202, 1.975, 10.534], [2.209, 4.283, 7.103], [3.413, 6.08, 10.488], [2.237, 2.852, 3.554], [9.704, 7.101, 8.589], [11.654, 0.711, 0.613], [10.26, 12.032, 10.824], [4.681, 11.914, 13.211], [9.978, 10.454, 4.67], [5.618, 3.538, 8.893], [2.178, 0.833, 0.286], [0.262, 11.992, 11.856], [6.962, 11.229, 2.304], [9.043, 5.303, 5.21], [4.022, 9.066, 4.186], [5.277, 13.217, 9.676], [8.929, 3.249, 9.322], [11.109, 12.935, 7.344], [0.078, 10.33, 5.594], [11.052, 7.184, 2.273], [11.781, 3.725, 2.94], [13.043, 5.641, 9.56], [3.312, 11.215, 6.924], [10.698, 10.826, 0.978], [7.648, 8.355, 3.571], [4.706, 9.503, 10.078], [1.589, 6.432, 2.462], [3.014, 12.497, 3.459], [12.672, 13.427, 3.79], [7.945, 4.972, 1.488], [12.592, 9.762, 8.722], [5.053, 7.954, 0.596], [11.37, 2.608, 6.299], [7.115, 10.763, 7.077], [0.238, 4.259, 13.296], [8.034, 0.203, 12.985]]}}, "structure_relaxed_by_dft": {"cubic_cell_side_angstrom": 13.484, "positions_angstrom": {"Ge": [[12.341, 10.569, 10.468], [9.74, 2.674, 10.945], [0.68, 5.751, 7.581], [4.408, 12.684, 5.75], [6.984, 12.202, 5.815], [6.202, 13.284, 0.909], [3.286, 3.706, 9.52], [8.921, 5.702, 10.162], [10.297, 11.313, 7.833], [1.808, 6.248, 0.028], [11.937, 0.128, 11.327], [3.157, 4.824, 2.657], [11.206, 1.711, 3.86], [9.536, 1.9, 0.679], [3.544, 6.755, 5.606], [5.413, 7.832, 3.129], [8.956, 6.708, 13.234], [6.897, 8.565, 10.278], [11.371, 4.525, 5.046], [3.346, 1.155, 2.677], [2.004, 2.92, 13.103], [8.979, 6.636, 3.273], [11.351, 9.742, 2.591], [5.647, 1.113, 8.234], [3.789, 7.304, 8.883], [4.889, 11.037, 8.594], [8.686, 9.187, 0.676], [5.755, 10.327, 0.411], [11.791, 7.635, 9.52], [12.372, 11.967, 5.054]], "Se": [[9.216, 0.869, 2.97], [5.601, 1.671, 2.249], [4.007, 1.392, 6.57], [0.222, 10.07, 2.553], [2.5, 1.985, 10.984], [1.832, 7.898, 7.644], [7.697, 0.655, 7.187], [5.262, 5.481, 3.658], [7.02, 6.29, 11.57], [3.792, 4.421, 0.343], [5.414, 6.71, 7.381], [12.292, 8.534, 11.663], [10.491, 5.209, 11.884], [7.486, 10.2, 12.136], [13.042, 6.199, 5.556], [11.771, 1.892, 9.82], [2.017, 3.8, 7.467], [3.208, 5.809, 10.631], [2.379, 2.975, 3.875], [9.479, 7.68, 8.945], [11.7, 0.501, 0.079], [10.294, 11.811, 10.474], [4.319, 12.107, 13.366], [10.353, 10.788, 4.499], [5.606, 3.289, 9.237], [1.931, 0.836, 0.776], [0.411, 12.228, 10.969], [6.935, 11.341, 2.196], [9.209, 5.488, 5.31], [4.003, 8.999, 4.539], [5.138, 12.974, 9.944], [8.964, 3.806, 8.846], [12.161, 12.809, 7.241], [0.53, 10.235, 4.864], [11.108, 7.356, 2.451], [11.865, 3.783, 2.85], [12.756, 5.485, 9.441], [3.037, 11.221, 7.161], [10.592, 10.657, 0.558], [7.544, 8.386, 4.01], [4.267, 9.254, 10.28], [1.66, 6.556, 2.541], [3.085, 12.55, 3.731], [13.029, 0.195, 3.575], [8.137, 5.295, 1.516], [12.404, 9.608, 8.217], [5.048, 8.096, 0.759], [11.245, 2.453, 6.153], [6.837, 10.37, 7.508], [0.185, 4.325, 13.203], [7.785, 0.551, 12.876]]}}, "run_times": ["a learned potential's quench at 0.5 K/ps in LAMMPS, 4 melts to a run, 4 runs (400 atoms): 7,425 to 7,541 s each on 4 vCPUs (AMD EPYC).", "a learned potential's quench of 6 small cells in LAMMPS (81 atoms): 275 s on 4 vCPUs (Intel Xeon).", "r²SCAN-D3 relaxation, 6 runs (81 atoms): 358 to 1,058 s each on 16 vCPUs (Intel Xeon).", "r²SCAN-D3 single point, 6 runs (81 atoms): 15 to 117 s each on 16 vCPUs (Intel Xeon).", "HSE06 single point, 6 runs (81 atoms): 202 to 985 s each on 16 vCPUs (Intel Xeon)."]}